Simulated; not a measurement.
{"property": "nucleation of a metal on a surface: a small cluster, flat against heaped", "metal": "Mg", "atoms": 4, "substrate": "bare InP(110)", "series": ["Mg clusters on bare InP(110), by the number of atoms", "Clusters of 4 atoms on bare InP(110), by the metal", "Clusters of 4 Mg atoms, by the substrate"], "slab": "The slab was cut from the bulk crystal, with 5 atomic layers and a bare, relaxed back. The lowest 2 are held. Its cell has 60 atoms.", "method": "Plane-wave PAW DFT, with a dipole correction, a 2×2 k-mesh shifted off Γ and 0.03 eV of Gaussian smearing, from which the energies are extrapolated to none. r²SCAN+rVV10 (cutoff 450 eV) chose the structures. PBEsol (420 eV) and rev-vdW-DF2 (420 eV) relaxed those again wherever they give a value, with no wider search. All are on r²SCAN+rVV10's lattice. HSE06+D3(BJ) (420 eV) gives single points on r²SCAN+rVV10's structures. In the DFT code each final energy had a search for lower electronic states with collinear spins, which doesn't try every magnetic order. There is no spin–orbit, zero-point or thermal term, and no vibrations were calculated. The free atom is in each method's lowest state, which needn't be the real atom's.", "search": "The learned potentials PET-MAD-S v1.6.0 and PET-OMat-S v1.0.0 (with D3) and a third one relaxed 470 random, grown and altered starts, and any that split or came within 4.3 Å of its periodic image was dropped. r²SCAN+rVV10 at 450 eV on a 1×1 k-mesh shifted off Γ began to relax 18 of their low structures, and went on with 7, of which 4 had the full settings. A potential also chose some of the relaxations' steps, but every structure here ends on DFT's own forces (at most 0.06 eV/Å, or 0.08 in the other relaxed methods).", "definitions": "A cluster is heaped if an atom sits on top of others, or stands over 1.2 Å above one and clearly further from the slab, so an upright one counts. Any other is called flat, and can be tilted, puckered or even three-dimensional. Either may be a saddle. One under which a bond of the slab has parted counts apart, as reacted. Reactions, alloying and defects weren't searched for. But for their difference, the energies are of the lower of flat and heaped, and a positive binding is a gain.", "known_errors": "This method missed our own marks against measurements. In r²SCAN+rVV10, dimers' binding on metals had a median error of 47% (0.09 eV; always guessing the measured median gives 34%), too strong in 6 of 14, with the right sign in 10 of 11 changes over 0.1 eV. Lone atoms' binding, nearly all on metals, had a median error of 26% (0.53 eV; always guessing the measured median gives 15%), too strong in 21 of 26, with the right sign in 48 of 62 changes over 0.1 eV. Whether the flat cluster of six is the lower gave the observed wetting in 50 of 59 pairs, and wrongly said 'wets' in 9 and 'does not wet' in 0, while guessing that metals alone are wetted gets 50. No nitride, silica or passivated face was among these. A search of twice the effort from another seed, on 25 random pairs of this sort, ended over 0.1 eV lower for 8 of 129 structures and as much higher for 1 (by at most 1.2 eV, or 11% of that one's binding against free atoms). It found 6 forms that the first hadn't, and missed 3. With a denser mesh (and a metal one layer thicker) or a wider sheet, the binding per atom of 12 clusters of four against free atoms moved by at most 0.09 eV (2%). Heaped less flat moved by at most 0.11 eV (10% of its mean size), but for one case whose new search missed the lowest heap, by 2.0 eV.", "doubts": ["Some of these results are doubtful; see the notes after them."], "note": "Its flat form's atoms differ in height by 1.6 Å, so that form isn't a level layer.", "energies_eV": {"binding per atom, against lone adatoms": {"r²SCAN+rVV10": -0.19, "PBEsol": -0.19, "HSE06+D3(BJ)": -0.17}, "binding of the last atom, against a lone adatom": {"r²SCAN+rVV10": -0.73, "PBEsol": -0.78}, "energy per atom over the bulk metal": {"r²SCAN+rVV10": 0.19, "PBEsol": 0.23}, "binding per atom, against free atoms": {"r²SCAN+rVV10": 1.63, "PBEsol": 1.49, "HSE06+D3(BJ)": 1.58}, "binding against two clusters, of 2 and 2 atoms": {"r²SCAN+rVV10": 0.22, "PBEsol": 0.14, "HSE06+D3(BJ)": 0.2}}, "agreement_on_the_sign": {"binding per atom, against lone adatoms": "all 3 methods agree"}, "changes_of_form": ["In rev-vdW-DF2 the flat cluster fell apart."], "reacted_over_the_lowest_intact_in_r²SCAN+rVV10_eV": -1.53, "structures_in_r²SCAN+rVV10": {"surface_cell_ang": [[12.49, 0.0], [0.0, 11.77]], "flat": {"shape": "three-dimensional", "raised_atoms": 0, "distances_between_neighbours_ang": [2.87, 3.0, 3.87], "each_atom's_nearest_in_the_slab_ang": ["P 2.55, P 2.62", "P 2.46", "P 2.73, In 3.10, In 3.11", "P 2.56, P 2.59, In 2.74"], "heights_over_the_clean_slab's_highest_atom_but_H_ang": [1.38, 0.9, 2.24, 0.61], "largest_move_of_a_slab_atom_but_H_ang": 0.95, "atoms'_Hirshfeld_moments_muB": [-0.3, 0.0, 0.3, 0.0], "moment_of_the_cell_muB": 0.0, "highest_filled_and_lowest_empty_level_on_the_mesh_from_the_vacuum_eV": [-4.26, -3.47], "binding_within_the_cluster_lifted_off_and_frozen_eV": 0.45, "binding_of_that_frozen_cluster_to_the_slab_eV": 6.06, "distance_to_its_periodic_image_ang": 6.7, "atoms_from_its_middle_ang": ["Mg 2.09 1.38 0.10", "Mg -0.05 -3.16 -0.39", "Mg 0.08 -0.48 0.96", "Mg -2.12 2.26 -0.67"], "nearest_slab_atoms_ang": ["P -0.11 -5.37 -1.48", "P 3.97 0.52 -1.39", "P -0.03 0.95 -1.37", "P -3.99 0.58 -1.32", "In -2.30 4.94 -1.19", "In 1.98 -1.27 -1.37", "In -1.96 -1.09 -1.29", "P -2.14 3.58 -3.54", "In -0.05 -3.97 -3.68"]}, "heaped": {"shape": "three-dimensional", "raised_atoms": 1, "distances_between_neighbours_ang": [2.85, 2.94, 3.03, 3.09], "each_atom's_nearest_in_the_slab_ang": ["P 2.62, In 2.90", "P 2.46", "P 2.62, In 2.93", "In 3.63"], "heights_over_the_clean_slab's_highest_atom_but_H_ang": [1.37, 2.2, 1.11, 3.29], "largest_move_of_a_slab_atom_but_H_ang": 0.83, "atoms'_Hirshfeld_moments_muB": [0.0, 0.0, 0.0, 0.0], "moment_of_the_cell_muB": 0.0, "highest_filled_and_lowest_empty_level_on_the_mesh_from_the_vacuum_eV": [-4.03, -3.17], "binding_within_the_cluster_lifted_off_and_frozen_eV": 0.9, "binding_of_that_frozen_cluster_to_the_slab_eV": 4.42, "distance_to_its_periodic_image_ang": 7.8, "atoms_from_its_middle_ang": ["Mg 1.54 -1.17 -0.63", "Mg 0.25 2.68 0.21", "Mg -1.51 -1.61 -0.88", "Mg -0.28 0.10 1.30"], "nearest_slab_atoms_ang": ["P 0.73 2.69 -2.20", "P 0.78 -3.14 -2.17", "P -3.30 -3.10 -2.07", "In 2.77 1.07 -1.98", "In -1.36 1.09 -2.02"]}, "reacted": {"shape": "planar", "distances_between_neighbours_ang": [3.05, 3.13, 3.13], "each_atom's_nearest_in_the_slab_ang": ["P 2.63, In 2.84, In 2.85", "P 2.54, P 2.60", "P 2.47, P 2.49, P 2.58", "P 2.47, P 2.67"], "heights_over_the_clean_slab's_highest_atom_but_H_ang": [1.38, 0.41, -0.55, 0.52], "slab_bonds_parted": {"In–P": 2}, "largest_move_of_a_slab_atom_but_H_ang": 3.21, "bader_charge_e": 5.72, "atoms'_Hirshfeld_moments_muB": [0.0, 0.0, 0.0, 0.0], "moment_of_the_cell_muB": 0.0, "highest_filled_and_lowest_empty_level_on_the_mesh_from_the_vacuum_eV": [-4.24, -3.09], "distance_to_its_periodic_image_ang": 7.3, "atoms_from_its_middle_ang": ["Mg 0.52 2.35 0.94", "Mg 2.59 0.21 -0.03", "Mg -1.57 -2.71 -0.99", "Mg -1.53 0.14 0.08"], "nearest_slab_atoms_ang": ["P -3.50 -1.29 -0.38", "P -1.56 -4.49 -2.73", "P 4.60 -1.28 -0.42", "P 0.59 -1.35 -0.57", "P 0.42 4.53 -0.54", "In 2.73 3.11 -0.66", "In -1.61 2.93 -0.86", "P 2.66 1.47 -2.73", "In -1.70 -5.47 0.32", "In 2.71 -2.70 -1.17", "P -1.57 1.35 -2.86"]}}, "states_in_HSE06+D3(BJ)": {"flat": {"moment_of_the_cell_muB": 0.0, "highest_filled_and_lowest_empty_level_on_the_mesh_from_the_vacuum_eV": [-4.28, -3.36]}, "heaped": {"moment_of_the_cell_muB": 0.0, "highest_filled_and_lowest_empty_level_on_the_mesh_from_the_vacuum_eV": [-4.1, -2.99]}, "clean slab": {"band_edges_from_the_vacuum_on_a_2x2_mesh_through_Gamma_eV": [-5.6, -3.9]}}, "lone_adatom": {"binding_against_the_free_atom_eV": {"r²SCAN+rVV10": 1.82, "PBEsol": 1.68, "rev-vdW-DF2": 1.49, "HSE06+D3(BJ)": 1.75}, "in_r²SCAN+rVV10": {"each_atom's_nearest_in_the_slab_ang": ["P 2.67, P 2.67, In 2.77"], "heights_over_the_clean_slab's_highest_atom_but_H_ang": [0.7], "largest_move_of_a_slab_atom_but_H_ang": 0.79, "bader_charge_e": 1.41, "atoms'_Hirshfeld_moments_muB": [0.0], "moment_of_the_cell_muB": 0.0, "highest_filled_and_lowest_empty_level_on_the_mesh_from_the_vacuum_eV": [-4.8, -3.53]}}, "free_atom's_unpaired_electrons": {"r²SCAN+rVV10": 0.0, "PBEsol": 0.0, "rev-vdW-DF2": 0.0, "HSE06+D3(BJ)": 0.0}, "bulk_metal_cohesive_energy_eV": {"r²SCAN+rVV10": 1.82, "PBEsol": 1.72, "rev-vdW-DF2": 1.37}, "clean_slab_in_r²SCAN+rVV10": {"band_edges_from_the_vacuum_on_a_2x2_mesh_through_Gamma_eV": [-5.41, -4.07]}, "other_runs": "Those of the lone adatom, the clean slab and the other references are in this pair's record of two atoms, and each smaller cluster's in its own.", "notes_on_the_results": {"doubts": ["Under the flat cluster of 3, a slab atom over 4.5 Å away moved by 1.4 Å, so its energy may include a change of the surface itself.", "Under the heaped cluster of 3, a slab atom over 4.5 Å away moved by 0.7 Å, so its energy may include a change of the surface itself.", "The lone adatom is only metastable. A separate search found one that stretches or opens a bond of the surface, and is more strongly bound by 0.60 eV in r²SCAN+rVV10 (25% of its binding).", "With 4 Mg, a heaped structure that was about 1.2 eV lower on the rough settings didn't keep that form as it was relaxed further. So the heaped one that is left lies high, and the energies that would rest on it are left out.", "With 4 Mg a reacted structure lies lower in r²SCAN+rVV10, so the intact ones that the energies use are only metastable."]}, "run_times": ["relaxations with a learned potential, and not DFT, 5 runs (64 atoms): 1 to 16 s each on one shared H100.", "search for a cluster's structures on the learned potential PET-MAD-S v1.6.0 (64 atoms): 507 s on 8 vCPUs (AMD EPYC).", "search for a cluster's structures on the learned potential PET-OMat-S v1.0.0 (64 atoms): 377 s on 8 vCPUs (AMD EPYC).", "r²SCAN+rVV10 points of a first look at a cluster, in the DFT code, 8 runs (64 atoms): 11 to 14 s each on one H100.", "r²SCAN+rVV10 points of a first look at a cluster (first steps chosen on PET-MAD-S v1.6.0, corrected to them), in the DFT code, 5 runs (64 atoms): 19 to 28 s each on one H100.", "r²SCAN+rVV10 points of a first look at a cluster (first steps chosen on PET-OMat-S v1.0.0, corrected to them), in the DFT code, 5 runs (64 atoms): 16 to 18 s each on one H100.", "r²SCAN+rVV10 points that relax a cluster (first steps chosen on PET-MAD-S v1.6.0, corrected to them), in the DFT code, 4 runs (64 atoms): 15 to 32 s each on one H100.", "r²SCAN+rVV10 points that relax a cluster, in the DFT code, 2 runs (64 atoms): 8 to 9 s each on one H100.", "r²SCAN+rVV10 points that relax a cluster (first steps chosen on PET-OMat-S v1.0.0, corrected to them), in the DFT code (64 atoms): 14 s on one H100.", "r²SCAN+rVV10 points that relax a cluster, with the search for lower states (first steps chosen on PET-MAD-S v1.6.0, corrected to them), in the DFT code, 2 runs (64 atoms): 25 to 27 s each on one H100.", "r²SCAN+rVV10 points that relax a cluster, with the search for lower states, in the DFT code, 2 runs (64 atoms): 16 to 18 s each on one H100.", "PBEsol points that relax a cluster, with the search for lower states (first steps chosen on PET-MAD-S v1.6.0, corrected to them), in the DFT code (64 atoms): 22 s on one H100.", "rev-vdW-DF2 points that relax a cluster, with the search for lower states (first steps chosen on PET-MAD-S v1.6.0, corrected to them), in the DFT code (64 atoms): 25 s on one H100.", "HSE06+D3(BJ) single point of a cluster on its slab, with the search for lower states, in the DFT code, 2 runs (64 atoms): 33 to 54 s each on one H100.", "r²SCAN+rVV10 single points of a cluster lifted off its slab, with the search for lower states, in the DFT code, 2 runs (4 atoms): 12 to 15 s each on one H100.", "PBEsol points that relax a cluster, with the search for lower states, in the DFT code (64 atoms): 14 s on one H100.", "rev-vdW-DF2 points that relax a cluster, with the search for lower states, in the DFT code (64 atoms): 19 s on one H100."]}